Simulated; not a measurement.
{"material": "Im-3m Na(110) on P4₂/mnm MgF₂(110)", "family": "metals on semiconductors and insulators", "design": {"substrate": "MgF2", "film": "Na", "fit": 1}, "method": "One abrupt interface between two stoichiometric slabs in vacuum, at 0 K, with the film strained to the substrate. Indices are on the axes of each space group's standard setting. Each crystal was relaxed beforehand in r²SCAN+rVV10 in VASP. The learned potential PET-MAD ranked its faces and endings, and with D3 chose the arrangement, and but for magnetic metals and some other magnets set the film's thinning and inner displacements and each slab's far face, which DFT holds as they are. r²SCAN+rVV10 in our DFT code (PAW, 480 eV, dipole correction) relaxed up to 6 Å on each side of the interface, and the same atoms of each slab alone, for up to three pairs of endings. The values are those of the pair with the highest work of separation less the cost of its two cuts, which is the potential's less what the bare slabs gain in DFT. Band edges are those of the unstrained bulk crystals in HSE06, plus any spin–orbit shift from r²SCAN in VASP, lined up by the atoms' potentials in each slab's middle, and followed to the interface along any field there.", "check_against_measurements": {"summary": "The barriers were compared with published measurements on 249 pairs, whatever face was measured and with a pair's two barriers related by its measured gap, and were 0.45 eV off for electrons and 0.53 for holes (root mean square), with the largest misses on wide gaps. Their differences between two substrates under one metal beat predicting none, though for electrons only narrowly without the gaps of over 5 eV, but those between two metals on one substrate didn't: they were 0.44 eV off against 0.38, though 70% of those measured at 0.2 eV or more had the right sign. The works were compared with those of 62 pairs, mostly from liquid drops on ceramics or glass and then raised by 28% (the median by which the solid metals' calculated surface energies exceed their liquids' measured surface tensions), and were 0.76 J/m² too high on average, most of all on nitrides, SiC and diamond, and their differences were worse than predicting none (1.04 against 0.54 J/m²). The dipole is unchecked. Where two metals' barriers were calculated to differ by 0.65 eV or more, the measured difference was typically a third of that, so a ranking of metals is the calculation's, and may not hold in real contacts. The 25 electron barriers that were calculated at 0.6 eV or less, with 1.5 eV or more for holes, were 0.5 eV too low on average. About a fifth of the library was added after this comparison: most of its magnets, ordered alloys and semimetals, every crystal of over 24 atoms, and those with Pr, Nd or a noble gas. Eleven electron barriers with those metals, seven of them Cr's, were then 0.77 eV off, or 0.43 without Cr on BN, which was 2.2 eV too low. Three more were stopped unfinished.", "properties": {"electron barrier": {"bar": "missed, with an error in a change of substrate of 0.63 eV, against a bar of 0.40 and 1.31 for predicting no change", "least_change_taken_as_resolved": "0.65 eV"}, "hole barrier": {"bar": "missed, with an error in a change of substrate of 0.80 eV, against a bar of 0.40 and 1.71 for predicting no change", "least_change_taken_as_resolved": "0.8 eV"}}, "failed": {"a barrier's change between two metals on one substrate": "an error of 0.44 eV, against a bar of 0.40 and 0.38 for predicting no change", "work of separation": "an error in a change of 1.04 J/m², against a bar of 0.45 and 0.54 for predicting no change"}}, "known_limit": "Against measurements of liquid metals on crystals with a gap, this method's works of separation did worse than predicting no change. They are those of ideal, clean faces, and can be many times the measured ones, above all on diamond, SiC and nitrides.", "warnings": ["Nothing tests how far the two crystals would react in time, or whether this interface could be grown. Other faces, endings or oxygen contents can give very different values."], "substrate": {"formula": "MgF2", "space_group": "P4_2/mnm", "lattice_lengths_A": [4.586, 4.586, 3.027], "face": "(110)", "cells_in_the_ending": 1, "outer_planes_before_relaxing": "F, Mg₂F₂ at 1.3 Å, F at 2.6 Å", "on_the_relaxed_bare_face": "each element's outermost atom lies at a depth of 0.0 Å for F and 1.1 Å for Mg", "hse06_gap_eV": 9.63, "r2scan_rvv10_gap_without_spin_orbit_coupling_eV": 8.14, "spin_orbit_coupling_included": false, "bare_ionisation_energy_eV": 11.37, "bare_electron_affinity_eV": 1.74}, "film": {"formula": "Na", "space_group": "Im-3m", "lattice_lengths_A": [4.183, 4.183, 4.183], "face": "(110)", "cells_in_the_ending": 1, "outer_planes_before_relaxing": "Na, Na at 3.0 Å", "note": "The lattice lengths are the unstrained crystal's, and the bare levels the strained film's.", "bare_work_function_eV": 2.86}, "fit": "3 cells of Na(110) on 2 of MgF₂(110), with [1-10] along [001], in 39.3 Å² and 84 atoms; the film is strained by +3.4% and +2.3% in the plane and −2.3% along its normal", "values": {"electron_barrier_eV": 1.5, "hole_barrier_eV": 8.13, "work_of_separation_J_per_m2": 0.49, "shortest_distance_across_A": 2.43, "interface_dipole_eV": -0.39}, "standard_errors": {}, "definitions": {"electron_barrier_eV": "The substrate's conduction edge less the Fermi level.", "hole_barrier_eV": "The Fermi level less the substrate's valence edge.", "work_of_separation_J_per_m2": "The energy to part the interface into two relaxed slabs, with the film still strained.", "shortest_distance_across_A": "The shortest distance between an atom of the substrate and one of the film.", "interface_dipole_eV": "How far joining raises the film's levels against the substrate's, from where a common vacuum level puts them."}, "search": ["the learned potential PET-MAD, with D3's dispersion, relaxed 32 placings, and has a work of separation of 0.66 J/m² for this one", "MgF₂ ends, before relaxing and in one cell of its face, in F, Mg₂F₂ at 1.3 Å, F at 2.6 Å"], "other_endings": [], "bonding": "shortest distance across 2.43 Å (Na–F, the film's atom first); contacts within 1.17 times their covalent radii and 0.7 Å of both atoms' shortest: Na–F 10.2 per nm² at 2.43–2.47 Å, Na–Mg 5.1 per nm² at 3.10 Å", "structure": {"cell_A": [[-6.053, 0.0, 0.0], [-3.027, -6.486, 0.0], [0.0, 0.0, 43.2]], "symbols": "F Mg Mg F F F F Mg Mg F F F F Mg Mg F F F F Mg Mg F F F F Mg Mg F F F F Mg Mg F F F F Mg Mg F F F F Mg Mg F F F F Mg Mg F F F F Mg Mg F F F F Mg Mg F F F F Mg Mg F F F Na Na Na Na Na Na Na Na Na Na Na Na", "substrate_atoms": 72, "positions_from_the_learned_potential_A": [[-6.06, -6.48, 6.96], [-6.05, -3.24, 8.36], [-4.54, -6.49, 8.11], [-4.54, -4.47, 8.16], [-4.54, -2.02, 8.15], [-3.03, -0.0, 9.52], [-6.05, -3.24, 10.27], [-6.05, -6.49, 11.49], [-4.54, -3.24, 11.57], [-4.54, -1.29, 11.53], [-4.54, -5.2, 11.52], [-6.05, -3.24, 12.82], [-3.03, 0.0, 13.5], [-6.05, -3.24, 14.78], [-1.51, 0.0, 14.78], [-4.54, -4.52, 14.78], [-4.54, -1.96, 14.78], [-3.03, 0.0, 16.06], [-6.05, -3.24, 16.75], [-3.03, 0.0, 18.03], [-4.54, -3.24, 18.03], [-4.54, -1.28, 18.03], [-4.54, -5.21, 18.03], [-6.05, -3.24, 19.31], [-3.03, 0.0, 19.99], [-6.06, -3.24, 21.26], [-4.54, -6.48, 21.21], [-4.54, -4.53, 21.33], [-4.54, -1.96, 21.33], [-3.01, -0.0, 22.55], [-6.05, -3.24, 23.28], [-6.05, -6.48, 24.45], [-4.54, -3.2, 24.55], [-4.53, -1.24, 24.65], [-4.54, -5.22, 24.72], [-6.06, -3.24, 25.87], [-3.03, -6.48, 6.96], [-3.02, -3.24, 8.36], [-7.57, -6.49, 8.11], [-7.56, -4.47, 8.16], [-1.51, -2.02, 8.15], [-0.0, -0.0, 9.52], [-3.03, -3.24, 10.27], [-9.08, -6.49, 11.49], [-1.51, -3.24, 11.57], [-1.51, -1.29, 11.53], [-7.57, -5.2, 11.52], [-3.03, -3.24, 12.82], [0.0, 0.0, 13.5], [-3.03, -3.24, 14.78], [-4.54, 0.0, 14.78], [-7.57, -4.52, 14.78], [-1.51, -1.96, 14.78], [0.0, 0.0, 16.06], [-3.03, -3.24, 16.75], [0.0, 0.0, 18.03], [-1.51, -3.24, 18.03], [-1.51, -1.28, 18.03], [-7.57, -5.21, 18.03], [-3.03, -3.24, 19.31], [0.0, 0.0, 19.99], [-3.03, -3.24, 21.26], [-7.57, -6.48, 21.22], [-7.57, -4.53, 21.33], [-1.51, -1.96, 21.32], [-0.01, -0.0, 22.56], [-3.03, -3.24, 23.28], [-9.07, -6.48, 24.47], [-7.57, -3.27, 24.55], [-1.51, -1.25, 24.74], [-7.56, -5.23, 24.64], [-3.03, -3.23, 25.87], [-4.66, -6.45, 36.24], [-4.66, -4.3, 33.35], [-4.66, -6.46, 30.43], [-4.63, -4.38, 27.38], [-4.66, -2.13, 36.24], [-7.69, -6.46, 33.35], [-4.64, -2.24, 30.5], [-7.78, -6.47, 27.96], [-7.69, -4.29, 36.24], [-1.63, -2.13, 33.35], [-7.65, -4.2, 30.5], [-1.6, -2.08, 27.37]], "relaxed_positions_A": [[-6.06, -6.48, 6.96], [-6.05, -3.24, 8.36], [-4.54, -6.49, 8.11], [-4.54, -4.47, 8.16], [-4.54, -2.02, 8.15], [-3.03, -0.0, 9.52], [-6.05, -3.24, 10.27], [-6.05, -6.49, 11.49], [-4.54, -3.24, 11.57], [-4.54, -1.29, 11.53], [-4.54, -5.2, 11.52], [-6.05, -3.24, 12.82], [-3.03, 0.0, 13.5], [-6.05, -3.24, 14.78], [-1.51, 0.0, 14.78], [-4.54, -4.52, 14.78], [-4.54, -1.96, 14.78], [-3.03, 0.0, 16.06], [-6.05, -3.24, 16.75], [-3.03, 0.0, 18.03], [-4.54, -3.24, 18.03], [-4.54, -1.28, 18.03], [-4.54, -5.21, 18.03], [-6.05, -3.24, 19.31], [-3.03, 0.0, 19.99], [-6.05, -3.24, 21.28], [-4.54, -6.49, 21.27], [-4.54, -4.52, 21.27], [-4.54, -1.96, 21.28], [-3.02, 0.0, 22.56], [-6.06, -3.24, 23.25], [-6.05, -6.48, 24.53], [-4.54, -3.21, 24.56], [-4.54, -1.26, 24.54], [-4.54, -5.2, 24.58], [-6.06, -3.24, 25.85], [-3.03, -6.48, 6.96], [-3.02, -3.24, 8.36], [-7.57, -6.49, 8.11], [-7.56, -4.47, 8.16], [-1.51, -2.02, 8.15], [-0.0, -0.0, 9.52], [-3.03, -3.24, 10.27], [-9.08, -6.49, 11.49], [-1.51, -3.24, 11.57], [-1.51, -1.29, 11.53], [-7.57, -5.2, 11.52], [-3.03, -3.24, 12.82], [0.0, 0.0, 13.5], [-3.03, -3.24, 14.78], [-4.54, 0.0, 14.78], [-7.57, -4.52, 14.78], [-1.51, -1.96, 14.78], [0.0, 0.0, 16.06], [-3.03, -3.24, 16.75], [0.0, 0.0, 18.03], [-1.51, -3.24, 18.03], [-1.51, -1.28, 18.03], [-7.57, -5.21, 18.03], [-3.03, -3.24, 19.31], [0.0, 0.0, 19.99], [-3.03, -3.24, 21.28], [-7.57, -6.49, 21.28], [-7.57, -4.52, 21.28], [-1.51, -1.96, 21.27], [-0.01, 0.0, 22.57], [-3.03, -3.24, 23.25], [-9.09, -6.48, 24.53], [-7.57, -3.27, 24.56], [-1.52, -1.28, 24.59], [-7.57, -5.23, 24.54], [-3.03, -3.24, 25.85], [-4.65, -6.46, 36.44], [-4.65, -4.3, 33.55], [-4.61, -6.47, 30.47], [-4.57, -4.24, 27.49], [-4.65, -2.14, 36.44], [-7.68, -6.46, 33.55], [-4.63, -2.26, 30.65], [-7.57, -6.47, 28.08], [-7.68, -4.3, 36.44], [-1.62, -2.14, 33.55], [-7.65, -4.19, 30.64], [-1.54, -2.2, 27.47]], "largest_force_eV_per_A": 0.028}, "run_times": ["structure search with the learned potential PET-MAD and D3 (84 atoms): 177 s on 16 vCPUs (AMD EPYC).", "r²SCAN+rVV10 potentials and edges of a bulk crystal in our DFT code (6 atoms): 3 s on 16 vCPUs (AMD EPYC).", "HSE06 band edges of a bulk crystal in our DFT code (6 atoms): 5 s on 16 vCPUs (Intel Xeon).", "r²SCAN+rVV10 relaxation of a slab in our DFT code, 3 runs (12 to 84 atoms): 22 to 233 s each on 16 vCPUs (AMD EPYC).", "r²SCAN+rVV10 single point of a slab in our DFT code, 3 runs (12 to 84 atoms): 12 to 94 s each on 16 vCPUs (AMD EPYC)."]}